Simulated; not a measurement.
{"formula": "Ra2GdSbO6", "space_group": "Fm-3m", "property": "orbital make-up of the electronic states", "method": {"name": "r²SCAN, with Löwdin's projections of the states", "program": "our DFT code", "known_error": "In our tests on 61 crystals, our DFT code and VASP agreed within 0.05 eV on a centre and 1 point on a share nine times in ten, but another choice of orbitals often changes a share by 10 to 60% of itself, and typically moves a centre by 0.1 eV, or by 0.3 for an early metal's d and 0.7 for a metal's p."}, "notes": ["Our DFT code projects the states on free atoms' orbitals, made orthogonal by Löwdin's method, and our own script averages over energy, so counts and shares are approximate.", "A shell's centre is the mean energy of the middle 80% of its filled states, over all its element's atoms, and its marks are the means around their 10% and 90% points. Its count includes its share of the bonds, so a formally empty shell has one too.", "What a shell has below the lowest energy that is counted, as in the 2s bands of N, O and F, is left out, so its count can be short.", "r²SCAN puts Gd's filled 4f states about 3 eV too high, and its empty ones too low.", "Energies are from the valence-band top, and states are counted down to −12 eV, or −17 for Sb 5s. A shell may have gaps between its marks, so its centre is a mean and needn't be a level. Weight in a distant band can pull a mark far out, and the centre too.", "The shares of the highest filled and the lowest empty state are means over any states that are degenerate with them. Those within 0.3 eV can differ, since a flatter band nearby can outweigh that state.", "The empty d shell of Ra is projected on for the shares, and not for the counts.", "The d shells of Ra and Gd are wide enough to take in part of the neighbours' states, so their weight in the filled states can be too high.", "These states are calculated without spin–orbit coupling, which would split Gd 4f and Sb 5p.", "The remaining notes are on the crystal's structure and ground state.", "Nearly all the compounds of Ra from which the hull is built are copies of like elements' compounds, so a missing competing phase is likelier than usual.", "The gap in r²SCAN is typically 20 to 30% too narrow, by our tests.", "r²SCAN can choose the wrong magnetic order, or give one to a crystal that really has none."], "caution": "Some of these results are doubtful; see the notes after them.", "structure": {"cell": {"a": 8.578}, "sites": [["Ra", "8c", 0.25, 0.25, 0.25], ["Gd", "4a", 0, 0, 0], ["Sb", "4b", 0.5, 0.5, 0.5], ["O", "24e", 0.2661, 0, 0]], "relaxed_in": "r²SCAN", "starting_structure": "a guess, made by putting other elements into another crystal's structure, with its cell estimated from like compounds, by learned potentials and a fit to DFT's volumes"}, "values": {"filled_shells": {"Gd 5d": {"electrons_per_atom": 1.4, "centre_eV": -2.47, "lower_mark_eV": -7.2, "upper_mark_eV": -1.0}, "Gd 4f": {"electrons_per_atom": 7.1, "centre_eV": -2.0, "lower_mark_eV": -2.3, "upper_mark_eV": -1.1}, "Sb 5s": {"electrons_per_atom": 0.7, "centre_eV": -7.14, "lower_mark_eV": -8.0, "upper_mark_eV": -6.9}, "Sb 5p": {"electrons_per_atom": 1.1, "centre_eV": -3.89, "lower_mark_eV": -4.5, "upper_mark_eV": -3.1}, "O 2p": {"electrons_per_atom": 5.1, "centre_eV": -1.53, "lower_mark_eV": -4.3, "upper_mark_eV": -0.3}}, "shares_within_0.3_eV_of_the_valence_band_top_percent": {"O 2p": 93, "Gd 4f": 3, "Ra 6d": 1, "the rest": 2}, "shares_within_0.3_eV_of_the_conduction_band_bottom_percent": {"Sb 5s": 21, "O 2p": 21, "Gd 4f": 1, "the rest": 56}, "shares_of_the_highest_filled_state_percent": {"O 2p": 99, "the rest": 1}, "shares_of_the_lowest_empty_state_percent": {"Sb 5s": 20, "O 2p": 18, "the rest": 62}, "other_spins_edge_below_the_valence_band_top_eV": 0.0, "other_spins_edge_above_the_conduction_band_bottom_eV": 0.19, "top_and_bottom_have_opposite_spins": false}, "ground_state": {"method": "r²SCAN", "program": "our DFT code", "energy_above_hull_meV_per_atom": 0, "magnetic_order": "ferromagnetic", "kind_of_order_is_decided_in_this_method": false}, "notes_on_the_results": {"notes": ["The rest of the states lies in shells that aren't named, such as most elements' outer s, or in no orbital, as between the atoms. At the conduction-band bottom it is so large that the named shells are a poor description. Most metals' empty p shells aren't projected on, so their neighbours' counts and shares take in part of that weight.", "The remaining notes are on the crystal's structure and ground state.", "The magnetic order is undecided, since the lowest states are too close to rank with confidence.", "The gap depends on the order: in r²SCAN and on the same k-points, another state, with opposed spins and no net moment, has a gap that is 0.09 eV wider."]}, "run_times": {"this_property": ["Our DFT code, r²SCAN single point with density of states, 2 runs (10 atoms, 5×5×5 k-mesh, 11×11×11 k-mesh for the density of states, spin-polarised): 24 to 29 s each on 16 vCPUs (Intel Xeon).", "Of these, the runs added for the analysis of the shells (methods run: r²SCAN) used 7.7 vCPU-minutes.", "Of these, the runs added for the analysis of the band edges (methods run: r²SCAN) used 6.4 vCPU-minutes.", "A calculation may also rest on runs that weren't added for it."]}}